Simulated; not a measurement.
{"material": "P4/nmm HfSiS(001) on P-4m2 CdZnTe₂(100) [zincblende (110)]", "family": "metals on semiconductors and insulators", "design": {"substrate": "CdZnTe2", "film": "HfSiS", "fit": 1}, "method": "One abrupt interface between two stoichiometric slabs in vacuum, at 0 K, with the film strained to the substrate. Indices are on the axes of each space group's standard setting. Each crystal was relaxed beforehand in r²SCAN+rVV10 in VASP. The learned potential PET-MAD ranked its faces and endings, and with D3 chose the arrangement, and but for magnetic metals and some other magnets set the film's thinning and inner displacements and each slab's far face, which DFT holds as they are. r²SCAN+rVV10 in our DFT code (PAW, 480 eV, dipole correction) relaxed up to 6 Å on each side of the interface, and the same atoms of each slab alone, for up to three pairs of endings. The values are those of the pair with the highest work of separation less the cost of its two cuts, which is the potential's less what the bare slabs gain in DFT. Band edges are those of the unstrained bulk crystals in HSE06, plus any spin–orbit shift from r²SCAN in VASP, lined up by the atoms' potentials in each slab's middle, and followed to the interface along any field there.", "check_against_measurements": {"summary": "The barriers were compared with published measurements on 249 pairs, whatever face was measured and with a pair's two barriers related by its measured gap, and were 0.45 eV off for electrons and 0.53 for holes (root mean square), with the largest misses on wide gaps. Their differences between two substrates under one metal beat predicting none, though for electrons only narrowly without the gaps of over 5 eV, but those between two metals on one substrate didn't: they were 0.44 eV off against 0.38, though 70% of those measured at 0.2 eV or more had the right sign. The works were compared with those of 62 pairs, mostly from liquid drops on ceramics or glass and then raised by 28% (the median by which the solid metals' calculated surface energies exceed their liquids' measured surface tensions), and were 0.76 J/m² too high on average, most of all on nitrides, SiC and diamond, and their differences were worse than predicting none (1.04 against 0.54 J/m²). The dipole is unchecked. Where two metals' barriers were calculated to differ by 0.65 eV or more, the measured difference was typically a third of that, so a ranking of metals is the calculation's, and may not hold in real contacts. The 25 electron barriers that were calculated at 0.6 eV or less, with 1.5 eV or more for holes, were 0.5 eV too low on average. About a fifth of the library was added after this comparison: most of its magnets, ordered alloys and semimetals, every crystal of over 24 atoms, and those with Pr, Nd or a noble gas. Eleven electron barriers with those metals, seven of them Cr's, were then 0.77 eV off, or 0.43 without Cr on BN, which was 2.2 eV too low. Three more were stopped unfinished.", "properties": {"electron barrier": {"bar": "missed, with an error in a change of substrate of 0.63 eV, against a bar of 0.40 and 1.31 for predicting no change", "least_change_taken_as_resolved": "0.65 eV"}, "hole barrier": {"bar": "missed, with an error in a change of substrate of 0.80 eV, against a bar of 0.40 and 1.71 for predicting no change", "least_change_taken_as_resolved": "0.8 eV"}}, "failed": {"a barrier's change between two metals on one substrate": "an error of 0.44 eV, against a bar of 0.40 and 0.38 for predicting no change", "work of separation": "an error in a change of 1.04 J/m², against a bar of 0.45 and 0.54 for predicting no change"}}, "known_limit": "Against measurements of liquid metals on crystals with a gap, this method's works of separation did worse than predicting no change. They are those of ideal, clean faces, and can be many times the measured ones, above all on diamond, SiC and nitrides.", "warnings": ["Under this face, CdZnTe₂'s ordered cell has planes with unlike shares of Cd and Zn, where a random alloy's are alike. So its bare levels and the values belong to this ordering and ending, and needn't be the alloy's.", "CdZnTe₂ is a small ordered cell, which stands for a crystal whose mixed atoms are usually disordered. Its gap and band edges may differ from a random one's by a few tenths of an eV.", "Nothing tests how far the two crystals would react in time, or whether this interface could be grown. Other faces, endings or oxygen contents can give very different values."], "caution": "Some of these results are doubtful; see the notes after them.", "substrate": {"formula": "CdZnTe2", "space_group": "P-4m2", "lattice_lengths_A": [4.431, 4.431, 6.381], "face": "(100)", "cells_in_the_ending": 1, "outer_planes_before_relaxing": "CdTe, ZnTe at 2.2 Å", "on_the_relaxed_bare_face": "each element's outermost atom lies at a depth of 0.0 Å for Te, 0.7 Å for Cd and 2.3 Å for Zn", "hse06_gap_eV": 1.53, "r2scan_rvv10_gap_without_spin_orbit_coupling_eV": 1.36, "spin_orbit_coupling_included": true, "bare_ionisation_energy_eV": 5.32, "bare_electron_affinity_eV": 3.79}, "film": {"formula": "HfSiS", "space_group": "P4/nmm", "lattice_lengths_A": [3.515, 3.515, 7.999], "face": "(001)", "cells_in_the_ending": 1, "outer_planes_before_relaxing": "S, Hf at 0.9 Å", "on_the_relaxed_bare_face": "each element's outermost atom lies at a depth of 0.0 Å for S, 1.0 Å for Hf and 3.1 Å for Si", "note": "The lattice lengths are the unstrained crystal's, and the bare levels the strained film's.", "bare_work_function_eV": 4.76}, "fit": "9 cells of HfSiS(001) on 4 of CdZnTe₂(100), with [130] along [021], in 113.1 Å² and 188 atoms; the film is strained by +3.7% and −1.9% in the plane and −0.4% along its normal", "values": {"electron_barrier_eV": 0.83, "hole_barrier_eV": 0.7, "work_of_separation_J_per_m2": 0.25, "shortest_distance_across_A": 3.57, "interface_dipole_eV": 0.14}, "standard_errors": {"work_of_separation_J_per_m2": 0.01, "electron_barrier_eV": 0.09, "hole_barrier_eV": 0.09, "interface_dipole_eV": 0.04, "shortest_distance_across_A": 0.01}, "definitions": {"electron_barrier_eV": "The substrate's conduction edge less the Fermi level.", "hole_barrier_eV": "The Fermi level less the substrate's valence edge.", "work_of_separation_J_per_m2": "The energy to part the interface into two relaxed slabs, with the film still strained.", "shortest_distance_across_A": "The shortest distance between an atom of the substrate and one of the film.", "interface_dipole_eV": "How far joining raises the film's levels against the substrate's, from where a common vacuum level puts them.", "standard_errors": "Rough allowances for tied endings, a field in a slab, charge in r²SCAN's bands or a semimetal's gap on the k-mesh. They aren't statistical, and leave out the method's own error."}, "search": ["the learned potential PET-MAD, with D3's dispersion, relaxed 32 placings of 2 pairs of endings, and has a work of separation of 0.23 J/m² for this one", "CdZnTe₂ ends, before relaxing and in one cell of its face, in CdTe, ZnTe at 2.2 Å", "HfSiS ends, before relaxing and in one cell of its face, in S, Hf at 0.9 Å", "CdZnTe₂'s indices are on its ordered cell's axes, and its (100) is the (110) face of its parent zincblende"], "other_endings": ["in the same DFT with CdZnTe₂ ending in ZnTe, CdTe at 2.2 Å, which ranks 0.02 J/m² behind: electron barrier 0.65 eV, hole barrier 0.88 eV, dipole +0.22 eV and work of separation 0.23 J/m², with a bare ionisation energy of 5.42 eV for CdZnTe₂ and S–Te nearest across (its joined cell's furthest atom, of Zn, moved 0.74 Å)", "another pair of endings ties with the first, in this ranking or in the potential's alone, so its values could have come first"], "bonding": "shortest distance across 3.57 Å (S–Te, the film's atom first); contacts within 1.17 times their covalent radii and 0.7 Å of both atoms' shortest: none", "structure": {"cell_A": [[8.861, 6.381, 0.0], [-8.861, 6.381, 0.0], [0.0, 0.0, 50.4]], "symbols": "Zn Te Cd Te Zn Te Cd Te Zn Te Cd Te Zn Te Cd Te Zn Te Cd Te Zn Te Cd Te Zn Te Cd Te Zn Te Cd Te Zn Te Cd Te Zn Te Cd Te Zn Te Cd Te Zn Te Cd Te Zn Te Cd Te Zn Te Cd Te Zn Te Cd Te Zn Te Cd Te Zn Te Cd Te Zn Te Cd Te Zn Te Cd Te Zn Te Cd Te S Hf Si Si Hf S S Hf Si Si Hf S S Hf Si Si Hf S S Hf Si Si Hf S S Hf Si Si Hf S S Hf Si Si Hf S S Hf Si Si Hf S S Hf Si Si Hf S S Hf Si Si Hf S S Hf Si Si Hf S S Hf Si Si Hf S S Hf Si Si Hf S S Hf Si Si Hf S S Hf Si Si Hf S S Hf Si Si Hf S S Hf Si Si Hf S S Hf Si Si Hf S S Hf Si Si Hf S", "substrate_atoms": 80, "positions_from_the_learned_potential_A": [[-2.22, 9.16, 7.31], [-4.43, 8.03, 6.52], [-4.43, 6.47, 8.87], [-2.22, 11.1, 9.04], [-2.22, 9.57, 11.19], [-4.43, 8.11, 11.19], [-4.43, 6.38, 13.41], [-2.22, 11.03, 13.41], [-2.22, 9.57, 15.62], [-4.43, 8.11, 15.62], [-4.43, 6.38, 17.84], [-2.22, 11.03, 17.84], [-2.22, 9.57, 20.05], [-4.43, 8.11, 20.05], [-4.43, 6.38, 22.25], [-2.22, 11.01, 22.29], [-2.22, 9.59, 24.56], [-4.44, 8.14, 24.45], [-4.43, 5.99, 26.15], [-2.24, 10.89, 26.84], [2.21, 2.78, 7.31], [-0.0, 1.64, 6.52], [0.0, 0.09, 8.87], [2.21, 4.72, 9.04], [2.22, 3.19, 11.19], [-0.0, 1.73, 11.19], [0.0, 0.0, 13.41], [2.22, 4.65, 13.41], [2.22, 3.19, 15.62], [-0.0, 1.73, 15.62], [0.0, 0.0, 17.84], [2.22, 4.65, 17.84], [2.22, 3.19, 20.05], [-0.0, 1.73, 20.05], [-0.0, 12.74, 22.23], [2.2, 4.65, 22.26], [2.18, 3.2, 24.49], [-0.03, 1.73, 24.44], [-0.03, 12.37, 26.17], [2.17, 4.42, 26.79], [2.21, 9.16, 7.31], [-0.0, 8.03, 6.52], [0.0, 6.47, 8.87], [2.21, 11.1, 9.04], [2.22, 9.57, 11.19], [0.0, 8.11, 11.19], [0.0, 6.38, 13.41], [2.22, 11.03, 13.41], [2.22, 9.57, 15.62], [0.0, 8.11, 15.62], [0.0, 6.38, 17.84], [2.22, 11.03, 17.84], [2.22, 9.57, 20.05], [0.0, 8.11, 20.05], [-0.0, 6.4, 22.27], [2.22, 11.02, 22.28], [2.21, 9.59, 24.53], [-0.01, 8.12, 24.51], [-0.02, 5.96, 26.22], [2.2, 10.92, 26.78], [-2.22, 2.78, 7.31], [4.43, 8.03, 6.52], [4.43, 6.47, 8.87], [-2.22, 4.72, 9.04], [-2.22, 3.19, 11.19], [4.43, 8.11, 11.19], [4.43, 6.38, 13.41], [-2.22, 4.65, 13.41], [-2.22, 3.19, 15.62], [4.43, 8.11, 15.62], [4.43, 6.38, 17.84], [-2.22, 4.65, 17.84], [-2.22, 3.19, 20.05], [4.43, 8.11, 20.05], [4.43, 6.37, 22.25], [-2.22, 4.66, 22.25], [-2.24, 3.2, 24.46], [4.41, 8.1, 24.48], [4.38, 5.95, 26.21], [-2.26, 4.46, 26.73], [-1.3, 5.93, 43.88], [-0.81, 3.45, 42.91], [0.18, 4.87, 40.79], [-2.29, 4.52, 40.81], [-1.3, 5.93, 38.67], [-0.81, 3.45, 37.8], [-1.3, 5.93, 35.87], [-0.81, 3.45, 35.0], [0.18, 4.87, 32.86], [-2.29, 4.52, 32.88], [-1.31, 5.94, 30.77], [-0.79, 3.44, 29.82], [-3.27, 3.1, 43.88], [6.08, 7.0, 42.91], [-1.79, 2.04, 40.79], [4.61, 8.06, 40.81], [-3.27, 3.1, 38.67], [6.08, 7.0, 37.8], [-3.27, 3.1, 35.87], [6.08, 7.0, 35.0], [-1.79, 2.04, 32.86], [4.61, 8.06, 32.89], [-3.27, 3.1, 30.76], [6.07, 7.02, 29.78], [3.62, 6.64, 43.88], [4.11, 4.16, 42.91], [5.1, 5.58, 40.79], [2.64, 5.23, 40.81], [3.62, 6.64, 38.67], [4.11, 4.16, 37.8], [3.62, 6.64, 35.87], [4.11, 4.16, 35.0], [5.1, 5.58, 32.86], [2.63, 5.22, 32.88], [3.62, 6.65, 30.77], [4.13, 4.16, 29.82], [-4.26, 8.06, 43.88], [-3.76, 5.58, 42.91], [-2.78, 7.0, 40.79], [-5.24, 6.64, 40.81], [-4.26, 8.06, 38.67], [-3.76, 5.58, 37.8], [-4.26, 8.06, 35.87], [-3.76, 5.58, 35.0], [-2.78, 7.0, 32.87], [-5.24, 6.64, 32.88], [-4.26, 8.06, 30.76], [-3.79, 5.6, 29.8], [-6.23, 5.22, 43.88], [3.13, 9.12, 42.91], [-4.75, 4.16, 40.79], [1.65, 10.19, 40.81], [-6.22, 5.22, 38.67], [3.13, 9.12, 37.8], [-6.23, 5.22, 35.87], [3.13, 9.12, 35.0], [-4.75, 4.16, 32.86], [1.65, 10.19, 32.88], [-6.23, 5.22, 30.75], [3.14, 9.09, 29.81], [0.67, 8.77, 43.88], [1.16, 6.29, 42.91], [2.14, 7.71, 40.79], [-0.32, 7.35, 40.81], [0.67, 8.77, 38.67], [1.16, 6.29, 37.8], [0.67, 8.77, 35.87], [1.16, 6.29, 35.0], [2.14, 7.71, 32.87], [-0.32, 7.35, 32.89], [0.66, 8.77, 30.76], [1.14, 6.32, 29.79], [1.65, 3.81, 43.88], [-6.72, 7.71, 42.91], [3.13, 2.74, 40.79], [0.67, 2.39, 40.81], [1.65, 3.81, 38.67], [-6.72, 7.71, 37.8], [1.65, 3.81, 35.87], [-6.72, 7.71, 35.0], [3.13, 2.74, 32.86], [0.67, 2.39, 32.88], [1.66, 3.8, 30.75], [-6.72, 7.7, 29.77], [-0.32, 0.97, 43.88], [0.17, 11.25, 42.91], [-7.7, 6.29, 40.79], [7.56, 5.93, 40.81], [-0.32, 0.97, 38.67], [0.18, 11.25, 37.8], [-0.32, 0.97, 35.87], [0.17, 11.25, 35.0], [-7.7, 6.29, 32.86], [7.55, 5.93, 32.88], [-0.32, 0.98, 30.77], [0.17, 11.26, 29.81], [-2.29, 10.9, 43.88], [-1.79, 8.42, 42.91], [-0.81, 9.83, 40.79], [-3.27, 9.48, 40.81], [-2.29, 10.9, 38.67], [-1.79, 8.41, 37.8], [-2.29, 10.9, 35.87], [-1.8, 8.41, 35.0], [-0.81, 9.83, 32.86], [-3.27, 9.48, 32.88], [-2.29, 10.89, 30.74], [-1.79, 8.39, 29.79]], "relaxed_positions_A": [[-2.22, 9.16, 7.31], [-4.43, 8.03, 6.52], [-4.43, 6.47, 8.87], [-2.22, 11.1, 9.04], [-2.22, 9.57, 11.19], [-4.43, 8.11, 11.19], [-4.43, 6.38, 13.41], [-2.22, 11.03, 13.41], [-2.22, 9.57, 15.62], [-4.43, 8.11, 15.62], [-4.43, 6.38, 17.84], [-2.22, 11.03, 17.84], [-2.22, 9.57, 20.05], [-4.43, 8.11, 20.05], [-4.44, 6.38, 22.26], [-2.22, 11.02, 22.28], [-2.22, 9.61, 24.56], [-4.44, 8.15, 24.46], [-4.43, 6.0, 26.16], [-2.24, 10.9, 26.84], [2.21, 2.78, 7.31], [-0.0, 1.64, 6.52], [0.0, 0.09, 8.87], [2.21, 4.72, 9.04], [2.22, 3.19, 11.19], [0.0, 1.73, 11.19], [0.0, 0.0, 13.41], [2.22, 4.65, 13.41], [2.22, 3.19, 15.62], [0.0, 1.73, 15.62], [0.0, 0.0, 17.84], [2.22, 4.65, 17.84], [2.22, 3.19, 20.05], [0.0, 1.73, 20.05], [-0.0, 12.74, 22.24], [2.2, 4.66, 22.26], [2.19, 3.21, 24.49], [-0.02, 1.74, 24.43], [-0.03, 12.38, 26.18], [2.17, 4.42, 26.79], [2.21, 9.16, 7.31], [-0.0, 8.03, 6.52], [0.0, 6.47, 8.87], [2.21, 11.1, 9.04], [2.22, 9.57, 11.19], [0.0, 8.11, 11.19], [0.0, 6.38, 13.41], [2.22, 11.03, 13.41], [2.22, 9.57, 15.62], [0.0, 8.11, 15.62], [0.0, 6.38, 17.84], [2.22, 11.03, 17.84], [2.22, 9.57, 20.05], [0.0, 8.11, 20.05], [-0.0, 6.4, 22.28], [2.22, 11.02, 22.27], [2.22, 9.6, 24.53], [-0.0, 8.12, 24.52], [-0.02, 5.97, 26.24], [2.2, 10.93, 26.78], [-2.22, 2.78, 7.31], [4.43, 8.03, 6.52], [4.43, 6.47, 8.87], [-2.22, 4.72, 9.04], [-2.22, 3.19, 11.19], [4.43, 8.11, 11.19], [4.43, 6.38, 13.41], [-2.22, 4.65, 13.41], [-2.22, 3.19, 15.62], [4.43, 8.11, 15.62], [4.43, 6.38, 17.84], [-2.22, 4.65, 17.84], [-2.22, 3.19, 20.05], [4.43, 8.11, 20.05], [4.43, 6.38, 22.26], [-2.22, 4.66, 22.24], [-2.23, 3.21, 24.45], [4.41, 8.1, 24.49], [4.38, 5.96, 26.23], [-2.26, 4.45, 26.72], [-1.3, 5.93, 43.91], [-0.81, 3.45, 42.95], [0.18, 4.87, 40.82], [-2.28, 4.52, 40.84], [-1.3, 5.93, 38.71], [-0.81, 3.45, 37.83], [-1.3, 5.93, 35.91], [-0.81, 3.45, 35.03], [0.18, 4.87, 32.88], [-2.29, 4.51, 32.9], [-1.3, 5.93, 30.77], [-0.78, 3.43, 29.81], [-3.27, 3.1, 43.91], [6.08, 7.0, 42.95], [-1.79, 2.03, 40.82], [4.61, 8.06, 40.84], [-3.27, 3.1, 38.71], [6.08, 7.0, 37.83], [-3.27, 3.1, 35.91], [6.08, 7.0, 35.03], [-1.79, 2.03, 32.88], [4.61, 8.06, 32.9], [-3.27, 3.09, 30.77], [6.08, 7.02, 29.77], [3.62, 6.64, 43.91], [4.11, 4.16, 42.95], [5.1, 5.58, 40.82], [2.64, 5.22, 40.84], [3.62, 6.64, 38.71], [4.12, 4.16, 37.83], [3.62, 6.64, 35.91], [4.11, 4.16, 35.03], [5.1, 5.58, 32.88], [2.64, 5.22, 32.9], [3.63, 6.64, 30.78], [4.13, 4.16, 29.81], [-4.26, 8.06, 43.91], [-3.76, 5.58, 42.95], [-2.78, 7.0, 40.82], [-5.24, 6.64, 40.84], [-4.25, 8.06, 38.71], [-3.76, 5.58, 37.83], [-4.25, 8.06, 35.91], [-3.76, 5.58, 35.03], [-2.78, 7.0, 32.88], [-5.24, 6.64, 32.9], [-4.26, 8.06, 30.77], [-3.78, 5.6, 29.8], [-6.22, 5.22, 43.91], [3.13, 9.12, 42.95], [-4.75, 4.16, 40.82], [1.65, 10.19, 40.84], [-6.22, 5.22, 38.71], [3.13, 9.12, 37.83], [-6.22, 5.22, 35.91], [3.13, 9.12, 35.03], [-4.75, 4.16, 32.88], [1.65, 10.19, 32.9], [-6.23, 5.22, 30.76], [3.15, 9.09, 29.8], [0.67, 8.77, 43.91], [1.16, 6.29, 42.95], [2.15, 7.71, 40.82], [-0.32, 7.35, 40.84], [0.67, 8.77, 38.71], [1.16, 6.29, 37.83], [0.67, 8.77, 35.91], [1.16, 6.29, 35.03], [2.14, 7.7, 32.88], [-0.32, 7.35, 32.9], [0.67, 8.77, 30.77], [1.14, 6.32, 29.78], [1.65, 3.81, 43.91], [-6.72, 7.71, 42.95], [3.13, 2.74, 40.82], [0.67, 2.39, 40.84], [1.65, 3.8, 38.71], [-6.71, 7.7, 37.83], [1.65, 3.8, 35.91], [-6.72, 7.7, 35.03], [3.13, 2.74, 32.88], [0.67, 2.39, 32.9], [1.66, 3.8, 30.76], [-6.71, 7.7, 29.76], [-0.32, 0.97, 43.91], [0.18, 11.25, 42.95], [-7.7, 6.29, 40.82], [7.56, 5.93, 40.84], [-0.31, 0.97, 38.71], [0.18, 11.25, 37.83], [-0.32, 0.97, 35.91], [0.18, 11.25, 35.03], [-7.7, 6.29, 32.88], [7.56, 5.93, 32.9], [-0.31, 0.97, 30.77], [0.17, 11.26, 29.81], [-2.29, 10.89, 43.91], [-1.79, 8.41, 42.95], [-0.81, 9.83, 40.82], [-3.27, 9.48, 40.84], [-2.28, 10.89, 38.71], [-1.79, 8.41, 37.83], [-2.29, 10.89, 35.91], [-1.79, 8.41, 35.03], [-0.81, 9.83, 32.88], [-3.27, 9.48, 32.9], [-2.29, 10.89, 30.75], [-1.79, 8.38, 29.78]], "largest_force_eV_per_A": 0.017}, "notes_on_the_results": {"warnings": ["HfSiS has few states at its Fermi level, which its faces, strain or doping can therefore move, and it's calculated without spin–orbit coupling."]}, "run_times": ["structure search with the learned potential PET-MAD and D3 (188 atoms): 338 s on 16 vCPUs (AMD EPYC).", "r²SCAN+rVV10 potentials and edges of a bulk crystal in our DFT code (4 atoms): 5 s on 16 vCPUs (AMD EPYC).", "HSE06 band edges of a bulk crystal in our DFT code (4 atoms): 8 s on 16 vCPUs (AMD EPYC).", "r²SCAN+rVV10 relaxation of a slab in our DFT code, 5 runs (80 to 188 atoms): 83 to 867 s each on 16 vCPUs (Intel Xeon).", "r²SCAN+rVV10 single point of a slab in our DFT code, 2 runs (188 atoms): 400 to 461 s each on 60 vCPUs (AMD EPYC).", "r²SCAN+rVV10 single point of a slab in our DFT code, 3 runs (80 to 108 atoms): 223 to 379 s each on 16 vCPUs (Intel Xeon)."]}